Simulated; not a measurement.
{"series": "Pairs of O on a site of P with a defect on a site of Ga in zinc-blende GaP, at the charge -2", "what_changes": "the partner", "about": "These values are gathered from the members' own records, and the series may have further members that aren't given here. A pair of members is compared in the methods that have both. The methods disagree on it if two put it in opposite orders, each by more than any stated margin, and it's otherwise too close to tell if one is within that margin. Signs are counted likewise. A percentage is null where the mean size is within the margin. Agreement between methods doesn't show that they're right.", "quantities": [{"quantity": "the relaxation volume with the Fermi level tied to the valence band's edge, in Å³", "methods_and_checks": ["Plane-wave PAW DFT, from supercells' stresses, with each method on its own lattice. Against measurements, and as a share of their mean size, HSE06 missed the volumes of 12 dopants in Si, Ge, GaAs and diamond by 20% on average, the pressure shifts of 16 levels in Si, Ge, GaAs and InP by 19%, and the traceless dipoles of 6 defects in Si and diamond by 26%, with every clear sign right. Most of those levels' shifts are largely the band's own. No other host was checked, and so no oxide or nitride."], "members": [{"member": "Cd on a site of Ga", "HSE06": -4.5, "DD-r²SCAN": -4.6, "r²SCAN": -4.8}, {"member": "Mg on a site of Ga", "HSE06": -8.9, "DD-r²SCAN": -8.6, "r²SCAN": -8.9}, {"member": "Zn on a site of Ga", "note": "In the search this pair lay above its separated parts at every Fermi level, so it isn't bound, and would last only while they can't move.", "HSE06": -13.9, "DD-r²SCAN": -14.1, "r²SCAN": -14.9}, {"member": "a vacancy of Ga", "HSE06": -24.5, "DD-r²SCAN": -24.0, "r²SCAN": -24.4}], "agreement": {"margin": 0.7, "all methods": {"on_each_member's_sign": {"agree": 4, "disagree": 0}, "on_each_pair's_order": {"agree": 6, "disagree": 0}}, "DD-r²SCAN against HSE06": {"on_each_member's_sign": {"agree": 4, "disagree": 0}, "on_each_pair's_order": {"agree": 6, "disagree": 0}, "mean_difference": 0.125, "mean_absolute_difference_as_percent_of_the_mean_size": 2.1, "mean_absolute_difference_in_changes_between_members_as_percent_of_their_mean_size": 3.8}, "r²SCAN against HSE06": {"on_each_member's_sign": {"agree": 4, "disagree": 0}, "on_each_pair's_order": {"agree": 6, "disagree": 0}, "mean_difference": -0.3, "mean_absolute_difference_as_percent_of_the_mean_size": 2.7, "mean_absolute_difference_in_changes_between_members_as_percent_of_their_mean_size": 5.5}}}]}